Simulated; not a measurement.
{"series": "Selective deposition: HfI₄ [hafnium tetraiodide] on a layer of each inhibitor on bare W(110)", "what_changes": "the inhibitor", "about": "These values are gathered from the members' own records, and the series may have further members that aren't given here. A pair of members is compared in the methods that have both. The methods disagree on it if two put it in opposite orders, each by more than any stated margin, and it's otherwise too close to tell if one is within that margin. Signs are counted likewise. A percentage is null where the mean size is within the margin. Agreement between methods doesn't show that they're right.", "quantities": [{"quantity": "the whole precursor's adsorption energy on the full layer, in eV", "methods_and_checks": ["Plane-wave PAW DFT on slabs in the DFT code. Learned potentials proposed the structures, r²SCAN+rVV10 converged them, and any other method is a single point on those. Energies have no zero-point terms. Each member has the fastest of its searched reactions, by transition-state theory at 250 °C and 10 Pa, so the sort can change along the series. A product can fall back until its by-product leaves, or until a further step uses it up, which is assumed to take a second. An H atom that splits off an arriving molecule on a metal is assumed not to return. The layer is one packing in a small periodic cell, on an ideal slab, and a missing molecule repeats in every cell. A real layer has a range of gaps, and boundaries and dirt, and can spread aside to make room. A co-reactant can also change it, as by hydrolysing a silane's remaining ligands. So these numbers don't say whether a real film grows. No barrier in a layer has been checked against a measurement. Forty cases on layers were searched again, from another seed and with twice the effort. In r²SCAN+rVV10, 76 bound states moved by 0.06 eV on average (5% of the binding), and three were lower by 0.2 to 0.9 eV. 126 reactions' tops moved by 0.15 eV (13% of their mean distance from the gas's level): 12 were lower by 0.2 to 1.3 eV, and 14 higher by 0.2 to 1.0. So the fastest rate at 250 °C moved over a hundredfold on 17 of 75 faces. Both searches share their potentials and their rules for sites, and can miss the same path. These are calculated steps on ideal slabs, and no forecast of whether or where a film grows, even where the methods agree. A rule that we built on such steps called 22 of 50 published cases of selective deposition rightly (44%), where always saying “no selectivity” gets 25."], "members": [{"member": "EtOH [ethanol]", "r²SCAN+rVV10": -0.61, "rev-vdW-DF2": -0.54, "optB88-vdW": -0.75}, {"member": "Hacac [acetylacetone (enol)]", "r²SCAN+rVV10": -0.57, "rev-vdW-DF2": -0.48, "optB88-vdW": -0.68}, {"member": "Si(nPr)(OMe)₃ [trimethoxy(propyl)silane]", "r²SCAN+rVV10": -0.72, "rev-vdW-DF2": -0.66, "optB88-vdW": -0.92}, {"member": "SiMe₂(NMe₂)₂ [bis(dimethylamino)dimethylsilane]", "note": "It binds more strongly beyond a barrier to its entry.", "r²SCAN+rVV10": -0.58, "rev-vdW-DF2": -0.5, "optB88-vdW": -0.69}, {"member": "SiMe₃(NMe₂) [(dimethylamino)trimethylsilane]", "r²SCAN+rVV10": -0.46, "rev-vdW-DF2": -0.41, "optB88-vdW": -0.63}, {"member": "aniline", "r²SCAN+rVV10": -1.05, "rev-vdW-DF2": -0.75, "optB88-vdW": -1.04}, {"member": "butanal", "r²SCAN+rVV10": -0.4, "rev-vdW-DF2": -0.34, "optB88-vdW": -0.52}, {"member": "hexyne [3-hexyne]", "r²SCAN+rVV10": -0.6, "rev-vdW-DF2": -0.52, "optB88-vdW": -0.73}, {"member": "pyridine", "r²SCAN+rVV10": -0.49, "rev-vdW-DF2": -0.43, "optB88-vdW": -0.62}]}, {"quantity": "the energy of the fastest reaction's top on the full layer, from the reactants, in eV", "methods_and_checks": ["Plane-wave PAW DFT on slabs in the DFT code. Learned potentials proposed the structures, r²SCAN+rVV10 converged them, and any other method is a single point on those. Energies have no zero-point terms. Each member has the fastest of its searched reactions, by transition-state theory at 250 °C and 10 Pa, so the sort can change along the series. A product can fall back until its by-product leaves, or until a further step uses it up, which is assumed to take a second. An H atom that splits off an arriving molecule on a metal is assumed not to return. The layer is one packing in a small periodic cell, on an ideal slab, and a missing molecule repeats in every cell. A real layer has a range of gaps, and boundaries and dirt, and can spread aside to make room. A co-reactant can also change it, as by hydrolysing a silane's remaining ligands. So these numbers don't say whether a real film grows. No barrier in a layer has been checked against a measurement. Forty cases on layers were searched again, from another seed and with twice the effort. In r²SCAN+rVV10, 76 bound states moved by 0.06 eV on average (5% of the binding), and three were lower by 0.2 to 0.9 eV. 126 reactions' tops moved by 0.15 eV (13% of their mean distance from the gas's level): 12 were lower by 0.2 to 1.3 eV, and 14 higher by 0.2 to 1.0. So the fastest rate at 250 °C moved over a hundredfold on 17 of 75 faces. Both searches share their potentials and their rules for sites, and can miss the same path. These are calculated steps on ideal slabs, and no forecast of whether or where a film grows, even where the methods agree. A rule that we built on such steps called 22 of 50 published cases of selective deposition rightly (44%), where always saying “no selectivity” gets 25."], "members": [{"member": "EtOH [ethanol]", "note": "[C₂H₅O]* + HfI₄ → I* + [C₂H₅O]HfI₃, where the inhibitor's group is in square brackets. Its top is a constrained structure, and no saddle.", "r²SCAN+rVV10": 0.53, "rev-vdW-DF2": 0.65, "optB88-vdW": 0.4}, {"member": "Hacac [acetylacetone (enol)]", "note": "[C₅H₇O₂]* + HfI₄ → I* + [C₅H₇O₂]HfI₃*, where the inhibitor's group is in square brackets.", "r²SCAN+rVV10": 0.91, "rev-vdW-DF2": 1.08, "optB88-vdW": 0.87}, {"member": "Si(nPr)(OMe)₃ [trimethoxy(propyl)silane]", "note": "HfI₄ → HfI₃* + I*. Its top is a constrained structure, and no saddle. Somewhere on its path inhibitors have moved across the face, with no barrier calculated for that.", "r²SCAN+rVV10": -0.35, "rev-vdW-DF2": -0.13, "optB88-vdW": -0.42}, {"member": "SiMe₂(NMe₂)₂ [bis(dimethylamino)dimethylsilane]", "note": "[C₂H₆N]* + HfI₄ → I* + [C₂H₆N]HfI₃, where the inhibitor's group is in square brackets.", "r²SCAN+rVV10": 0.11, "rev-vdW-DF2": 0.26, "optB88-vdW": 0.09}, {"member": "SiMe₃(NMe₂) [(dimethylamino)trimethylsilane]", "note": "HfI₄ → its products* (Hf–I parted), between the inhibitors. Its top is a constrained structure, and no saddle. Somewhere on its path inhibitors have moved across the face, with no barrier calculated for that. Somewhere on its path other bonds changed too, or an inhibitor was pushed up.", "r²SCAN+rVV10": -0.34, "rev-vdW-DF2": -0.24, "optB88-vdW": -0.49}, {"member": "aniline", "note": "[C₆H₆N]* + HfI₄ → I* + [C₆H₆N]HfI₃*, where the inhibitor's group is in square brackets. Its top is a constrained structure, and no saddle.", "r²SCAN+rVV10": -0.82, "rev-vdW-DF2": -0.68, "optB88-vdW": -0.88}, {"member": "butanal", "note": "[C₄H₇O]* + HfI₄ → I* + [C₄H₇O]HfI₃*, where the inhibitor's group is in square brackets. Its top is a constrained structure, and no saddle. Its product has no bond to the surface, and may desorb.", "r²SCAN+rVV10": -0.07, "rev-vdW-DF2": 0.13, "optB88-vdW": -0.25}, {"member": "hexyne [3-hexyne]", "note": "No attack on the inhibitor was searched, since none of the usual sorts suits it and this precursor. The products of scission of its Hf–I bond didn't keep their bonds as DFT relaxed them."}, {"member": "pyridine", "note": "HfI₄ → HfI₃* + I*. Its top is a constrained structure, and no saddle. Somewhere on its path inhibitors have moved across the face, with no barrier calculated for that.", "r²SCAN+rVV10": 0.05, "rev-vdW-DF2": 0.31, "optB88-vdW": 0.12}]}, {"quantity": "the whole precursor's adsorption energy on the layer with one molecule missing, in eV", "methods_and_checks": ["Plane-wave PAW DFT on slabs in the DFT code. Learned potentials proposed the structures, r²SCAN+rVV10 converged them, and any other method is a single point on those. Energies have no zero-point terms. Each member has the fastest of its searched reactions, by transition-state theory at 250 °C and 10 Pa, so the sort can change along the series. A product can fall back until its by-product leaves, or until a further step uses it up, which is assumed to take a second. An H atom that splits off an arriving molecule on a metal is assumed not to return. The layer is one packing in a small periodic cell, on an ideal slab, and a missing molecule repeats in every cell. A real layer has a range of gaps, and boundaries and dirt, and can spread aside to make room. A co-reactant can also change it, as by hydrolysing a silane's remaining ligands. So these numbers don't say whether a real film grows. No barrier in a layer has been checked against a measurement. Forty cases on layers were searched again, from another seed and with twice the effort. In r²SCAN+rVV10, 76 bound states moved by 0.06 eV on average (5% of the binding), and three were lower by 0.2 to 0.9 eV. 126 reactions' tops moved by 0.15 eV (13% of their mean distance from the gas's level): 12 were lower by 0.2 to 1.3 eV, and 14 higher by 0.2 to 1.0. So the fastest rate at 250 °C moved over a hundredfold on 17 of 75 faces. Both searches share their potentials and their rules for sites, and can miss the same path. These are calculated steps on ideal slabs, and no forecast of whether or where a film grows, even where the methods agree. A rule that we built on such steps called 22 of 50 published cases of selective deposition rightly (44%), where always saying “no selectivity” gets 25."], "members": [{"member": "EtOH [ethanol]", "r²SCAN+rVV10": -0.56, "rev-vdW-DF2": -0.45, "optB88-vdW": -0.64}, {"member": "Hacac [acetylacetone (enol)]", "r²SCAN+rVV10": -3.72, "rev-vdW-DF2": -3.22, "optB88-vdW": -3.03}, {"member": "Si(nPr)(OMe)₃ [trimethoxy(propyl)silane]", "r²SCAN+rVV10": -4.64, "rev-vdW-DF2": -4.09, "optB88-vdW": -3.97}, {"member": "SiMe₂(NMe₂)₂ [bis(dimethylamino)dimethylsilane]", "r²SCAN+rVV10": -4.54, "rev-vdW-DF2": -3.99, "optB88-vdW": -3.8}, {"member": "SiMe₃(NMe₂) [(dimethylamino)trimethylsilane]", "r²SCAN+rVV10": -4.85, "rev-vdW-DF2": -4.31, "optB88-vdW": -4.14}, {"member": "aniline", "r²SCAN+rVV10": -2.75, "rev-vdW-DF2": -2.34, "optB88-vdW": -2.25}, {"member": "butanal", "r²SCAN+rVV10": -1.94, "rev-vdW-DF2": -1.59, "optB88-vdW": -1.78}, {"member": "hexyne [3-hexyne]", "r²SCAN+rVV10": -0.88, "rev-vdW-DF2": -0.74, "optB88-vdW": -0.96}, {"member": "pyridine", "note": "It binds more strongly beyond a barrier to its entry.", "r²SCAN+rVV10": -1.29, "rev-vdW-DF2": -1.02, "optB88-vdW": -1.33}]}, {"quantity": "the energy of the fastest reaction's top on the layer with one molecule missing, from the reactants, in eV", "methods_and_checks": ["Plane-wave PAW DFT on slabs in the DFT code. Learned potentials proposed the structures, r²SCAN+rVV10 converged them, and any other method is a single point on those. Energies have no zero-point terms. Each member has the fastest of its searched reactions, by transition-state theory at 250 °C and 10 Pa, so the sort can change along the series. A product can fall back until its by-product leaves, or until a further step uses it up, which is assumed to take a second. An H atom that splits off an arriving molecule on a metal is assumed not to return. The layer is one packing in a small periodic cell, on an ideal slab, and a missing molecule repeats in every cell. A real layer has a range of gaps, and boundaries and dirt, and can spread aside to make room. A co-reactant can also change it, as by hydrolysing a silane's remaining ligands. So these numbers don't say whether a real film grows. No barrier in a layer has been checked against a measurement. Forty cases on layers were searched again, from another seed and with twice the effort. In r²SCAN+rVV10, 76 bound states moved by 0.06 eV on average (5% of the binding), and three were lower by 0.2 to 0.9 eV. 126 reactions' tops moved by 0.15 eV (13% of their mean distance from the gas's level): 12 were lower by 0.2 to 1.3 eV, and 14 higher by 0.2 to 1.0. So the fastest rate at 250 °C moved over a hundredfold on 17 of 75 faces. Both searches share their potentials and their rules for sites, and can miss the same path. These are calculated steps on ideal slabs, and no forecast of whether or where a film grows, even where the methods agree. A rule that we built on such steps called 22 of 50 published cases of selective deposition rightly (44%), where always saying “no selectivity” gets 25."], "members": [{"member": "EtOH [ethanol]", "note": "HfI₄ → HfI₃* + I*. Its top is a constrained structure, and no saddle. Somewhere on its path inhibitors have moved across the face, with no barrier calculated for that.", "r²SCAN+rVV10": -0.52, "rev-vdW-DF2": 0.11, "optB88-vdW": 0.09}, {"member": "Hacac [acetylacetone (enol)]", "note": "HfI₄ → HfI₃* + I*.", "r²SCAN+rVV10": -3.01, "rev-vdW-DF2": -2.53, "optB88-vdW": -2.49}, {"member": "Si(nPr)(OMe)₃ [trimethoxy(propyl)silane]", "note": "HfI₄ → HfI₃* + I*.", "r²SCAN+rVV10": -4.29, "rev-vdW-DF2": -3.79, "optB88-vdW": -3.71}, {"member": "SiMe₂(NMe₂)₂ [bis(dimethylamino)dimethylsilane]", "note": "HfI₄ → its products* (Hf–I parted). It's taken to have no barrier, which DFT didn't test."}, {"member": "SiMe₃(NMe₂) [(dimethylamino)trimethylsilane]", "note": "No further reaction was searched, since in the learned potential the precursor reacts freely with the face itself. The products of scission of its Hf–I bond didn't keep their bonds as DFT relaxed them."}, {"member": "aniline", "note": "HfI₄ → HfI₃* + I*. Somewhere on its path other bonds changed too, or an inhibitor was pushed up.", "r²SCAN+rVV10": -2.05, "rev-vdW-DF2": -1.7, "optB88-vdW": -1.59}, {"member": "butanal", "note": "No further reaction was searched, since in the learned potential the precursor reacts freely with the face itself. The products of scission of its Hf–I bond didn't keep their bonds as DFT relaxed them."}, {"member": "hexyne [3-hexyne]", "note": "HfI₄ → HfI₃* + I*.", "r²SCAN+rVV10": -2.41, "rev-vdW-DF2": -1.98, "optB88-vdW": -1.75}, {"member": "pyridine", "note": "HfI₄ → HfI₃* + I*. Its top is a constrained structure, and no saddle. Somewhere on its path inhibitors have moved across the face, with no barrier calculated for that.", "r²SCAN+rVV10": -0.63, "rev-vdW-DF2": -0.48, "optB88-vdW": -0.71}]}]}